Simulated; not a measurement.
{"formula": "Hf2NiIr", "space_group": "P2_1/m", "property": "plasma frequency and Fermi velocity", "method": {"name": "r²SCAN", "program": "The DFT code and BoltzTraP2 26.3.1", "known_error": "In our tests on 28 metals, its plasma frequencies missed the measured ones by 13% in the median and were mostly too high, most of all in the magnets Fe and FeSn, at 1.7 and 2.6 times the measured."}, "notes": ["BoltzTraP2 interpolated the bands from 3043 irreducible k-points. The sums over the Fermi surface are at 300 K, without spin–orbit coupling. The plasma frequency is Drude's, unscreened. All electrons are taken to have one mean free path λ, which isn't calculated. Correlations that make electrons heavier are left out."], "structure": {"cell": {"a": 5.221, "b": 4.206, "c": 6.524, "beta": 107.73}, "sites": [["Hf", "2e", 0.2103, 0.25, 0.4309], ["Hf", "2e", 0.2216, 0.25, 0.9324], ["Ni", "2e", 0.6774, 0.25, 0.3011], ["Ir", "2e", 0.674, 0.25, 0.7872]], "relaxed_in": "r²SCAN", "starting_structure": "a guess, made by putting other elements into another crystal's structure, and relaxing or resizing it with learned potentials"}, "values": {"plasma_frequency_eV": 3.76, "rms_fermi_velocity_1e5_m_per_s": 3.89, "resistivity_times_mean_free_path_1e-16_ohm_m2": 14.4, "lowest_plasma_frequency_eV": 3.21, "highest_plasma_frequency_eV": 4.13, "resistivity_times_mean_free_path_along_best_axis_1e-16_ohm_m2": 12.0, "resistivity_times_mean_free_path_along_worst_axis_1e-16_ohm_m2": 19.1}, "ground_state": {"method": "r²SCAN", "program": "dft", "energy_above_hull_meV_per_atom": 0, "magnetic_order": "none"}, "notes_on_the_results": {"notes": ["The plasma frequency is 4.13 eV along b, 3.87 at 5° from c and 3.21 at 5° from the normal to the bc plane, with a root mean square of 3.76. On their own k-mesh, these sums have 0.61 states per eV and atom at the Fermi level.", "The resistivity times λ is 12.0 × 10⁻¹⁶ Ω m² along b, 13.7 at 8° from the normal to the ab plane and 19.1 at 8° from a, with a harmonic mean of 14.4."]}, "run_times": {"this_property": ["r²SCAN single point with band energies, 9 runs (8 atoms, 320 k-points): from 10 s (bands at 155 k-points) to 27 s (bands at 1,048 k-points) on 16 vCPUs (AMD EPYC), summing to 2.9 min.", "BoltzTraP2, band interpolation and Boltzmann transport, 4 runs (8 atoms, 5 bands): from 3 s (155 irreducible k-points) to 68 s (3,043 irreducible k-points) on 4 vCPUs (AMD EPYC), summing to 86 s.", "Together these used 53 vCPU-minutes."]}}